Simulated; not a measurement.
{"material": "R-3m AgScO₂(01-12) on F-43m ZnTe(110)", "family": "junctions of semiconductors and insulators", "design": {"substrate": "ZnTe", "film": "AgScO2", "fit": 1}, "method": "One abrupt interface between two stoichiometric slabs in vacuum, at 0 K, with the film strained to the substrate. Indices are on the axes of each space group's standard setting. Each crystal was relaxed beforehand in r²SCAN+rVV10 in VASP. The learned potential PET-MAD ranked its faces and endings, and with D3 chose the arrangement, and but for magnetic metals and some other magnets set the film's thinning and inner displacements and each slab's far face, which DFT holds as they are. r²SCAN+rVV10 in our DFT code (PAW, 480 eV, dipole correction) relaxed up to 6 Å on each side of the interface, and the same atoms of each slab alone, for up to three pairs of endings. The values are those of the pair with the highest work of separation less the cost of its two cuts, which is the potential's less what the bare slabs gain in DFT. Band edges are those of the unstrained bulk crystals in HSE06, plus any spin–orbit shift from r²SCAN in VASP, lined up by the atoms' potentials in each slab's middle, and followed to the interface along any field there.", "check_against_measurements": {"summary": "The valence offsets were compared with published measurements on 103 pairs, whatever face was measured, and the conduction offsets on 40, many of them derived from measured gaps. They were 0.91 and 0.93 eV off (root mean square). Half of the valence offsets were within 0.38 eV, but 19 missed by over 1 eV, and the worst by 3.9 eV. Sorted afterwards, those with a face that is said to be made neutral by a partly filled plane, or with a warning of a field, did no better than predicting no change, and those with a gap of over 6 eV were about 1.2 eV off. The work and the dipole are unchecked. About a fifth of the library was added after this comparison: most of its magnets, ordered alloys and semimetals, every crystal of over 24 atoms, and those with Pr, Nd or a noble gas.", "properties": {"valence offset": {"bar": "missed, with a mean error in a change of 0.92 eV, against a bar of 0.35 and 1.76 for predicting no change", "least_change_taken_as_resolved": "0.95 eV"}, "conduction offset": {"bar": "missed, with a mean error in a change of 0.70 eV, against a bar of 0.35 and 1.42 for predicting no change", "least_change_taken_as_resolved": "0.95 eV"}}}, "known_limit": "Our DFT code often warns that a k-mesh, which is shifted off Γ, lacks the crystal's symmetry. For 107 bulk crystals with that warning, the HSE06 gaps were within 0.1 eV of VASP's. Its effect on the slabs is untested.", "warnings": ["Nothing tests how far the two crystals would react in time, or whether this interface could be grown. Other faces, endings or oxygen contents can give very different values."], "substrate": {"formula": "ZnTe", "space_group": "F-43m", "lattice_lengths_A": [6.085, 6.085, 6.085], "face": "(110)", "cells_in_the_ending": 1, "outer_planes_before_relaxing": "ZnTe, ZnTe at 2.2 Å", "on_the_relaxed_bare_face": "each element's outermost atom lies at a depth of 0.0 Å for Te and 0.7 Å for Zn", "hse06_gap_eV": 2.03, "r2scan_rvv10_gap_without_spin_orbit_coupling_eV": 1.83, "spin_orbit_coupling_included": true, "bare_ionisation_energy_eV": 5.37, "bare_electron_affinity_eV": 3.34}, "film": {"formula": "AgScO2", "space_group": "R-3m", "lattice_lengths_A": [3.199, 3.199, 18.572], "face": "(01-12)", "cells_in_the_ending": 1, "outer_planes_before_relaxing": "O, AgSc at 0.6 Å, O at 1.2 Å, O at 2.7 Å", "on_the_relaxed_bare_face": "each element's outermost atom lies at a depth of 0.0 Å for O, 0.7 Å for Ag and 0.7 Å for Sc", "note": "The lattice lengths are the unstrained crystal's, and the bare levels the strained film's.", "hse06_gap_eV": 3.52, "r2scan_rvv10_gap_without_spin_orbit_coupling_eV": 2.52, "spin_orbit_coupling_included": true, "bare_ionisation_energy_eV": 6.19, "bare_electron_affinity_eV": 2.67}, "fit": "4 cells of AgScO₂(01-12) on 3 of ZnTe(110), with [2-1-10] along [001], in 78.6 Å² and 166 atoms; the film is strained by −0.1% and −4.9% in the plane and +1.8% along its normal", "values": {"valence_offset_eV": -1.57, "conduction_offset_eV": -0.08, "work_of_separation_J_per_m2": 0.46, "shortest_distance_across_A": 2.02, "interface_dipole_eV": -0.75, "alignment": "between types I and II, as the two conduction edges are nearly level"}, "standard_errors": {}, "definitions": {"valence_offset_eV": "The film's valence edge less the substrate's.", "conduction_offset_eV": "The film's conduction edge less the substrate's.", "work_of_separation_J_per_m2": "The energy to part the interface into two relaxed slabs, with the film still strained.", "shortest_distance_across_A": "The shortest distance between an atom of the substrate and one of the film.", "interface_dipole_eV": "How far joining raises the film's levels against the substrate's, from where a common vacuum level puts them."}, "search": ["the learned potential PET-MAD, with D3's dispersion, relaxed 32 placings, and has a work of separation of 0.52 J/m² for this one", "ZnTe ends, before relaxing and in one cell of its face, in ZnTe, ZnTe at 2.2 Å", "AgScO₂ ends, before relaxing and in one cell of its face, in O, AgSc at 0.6 Å, O at 1.2 Å, O at 2.7 Å"], "other_endings": [], "bonding": "shortest distance across 2.02 Å (O–Zn, the film's atom first); contacts within 1.17 times their covalent radii and 0.7 Å of both atoms' shortest: O–Zn 2.5 per nm² at 2.02–2.06 Å, Sc–Te 2.5 per nm² at 3.08–3.22 Å, Ag–Te 1.3 per nm² at 3.23 Å", "structure": {"cell_A": [[0.0, 6.085, 0.0], [-12.909, 0.0, 0.0], [0.0, 0.0, 50.4]], "symbols": "Zn Te Zn Te Zn Te Zn Te Zn Te Zn Te Zn Te Zn Te Zn Te Zn Te Zn Te Zn Te Zn Te Zn Te Zn Te Zn Te Zn Te Zn Te Zn Te Zn Te Zn Te Zn Te Zn Te Zn Te Zn Te Zn Te Zn Te O Ag Sc O O Ag Sc O O Ag Sc O O Ag Sc O O Ag Sc O O Ag Sc O O Ag Sc O O Ag Sc O O Ag Sc O O Ag Sc O O Ag Sc O O Ag Sc O O Ag Sc O O Ag Sc O O Ag Sc O O Ag Sc O O Ag Sc O O Ag Sc O O Ag Sc O O Ag Sc O O Ag Sc O O Ag Sc O O Ag Sc O O Ag Sc O O Ag Sc O O Ag Sc O O Ag Sc O O Ag Sc O", "substrate_atoms": 54, "positions_from_the_learned_potential_A": [[-8.61, 5.62, 7.46], [-6.46, 4.4, 6.73], [-6.46, 3.06, 8.99], [-8.61, 1.53, 9.09], [-8.61, 6.07, 11.24], [-6.45, 4.55, 11.2], [-6.45, 3.04, 13.36], [-8.61, 1.52, 13.36], [-8.61, 0.0, 15.52], [-6.45, 4.56, 15.52], [-6.45, 3.04, 17.67], [-8.61, 1.52, 17.67], [-8.68, 0.05, 19.88], [-6.51, 4.61, 19.75], [-6.52, 3.05, 21.84], [-8.62, 1.53, 22.09], [-8.35, 5.96, 24.14], [-6.28, 4.39, 24.03], [-4.31, 5.62, 7.46], [-2.15, 4.4, 6.73], [-2.15, 3.06, 8.99], [-4.31, 1.53, 9.09], [-4.3, 6.07, 11.24], [-2.15, 4.55, 11.2], [-2.15, 3.04, 13.36], [-4.3, 1.52, 13.36], [-4.3, 0.0, 15.52], [-2.15, 4.56, 15.52], [-2.15, 3.04, 17.67], [-4.3, 1.52, 17.67], [-4.3, 5.99, 19.72], [-2.09, 4.59, 19.76], [-2.05, 2.94, 21.8], [-4.32, 1.64, 21.67], [-4.36, 5.75, 23.21], [-2.34, 4.4, 23.91], [-0.01, 5.62, 7.46], [-10.76, 4.4, 6.73], [-10.76, 3.06, 8.99], [-0.0, 1.53, 9.09], [-12.91, 6.07, 11.24], [-10.76, 4.55, 11.2], [-10.76, 3.04, 13.36], [0.0, 1.52, 13.36], [0.0, 0.0, 15.52], [-10.76, 4.56, 15.52], [-10.76, 3.04, 17.67], [0.0, 1.52, 17.67], [-12.84, 0.05, 19.9], [-10.76, 4.52, 19.9], [-10.77, 3.11, 22.2], [-12.87, 1.46, 22.16], [-0.28, 5.93, 24.36], [-10.76, 4.68, 24.35], [-2.02, 0.21, 43.67], [-3.98, 0.21, 43.02], [-0.94, 4.77, 43.0], [-12.44, 0.21, 42.52], [-1.21, 4.77, 40.98], [-3.17, 4.77, 40.35], [-12.81, 0.21, 40.43], [-5.14, 4.77, 39.77], [-0.44, 0.2, 38.35], [-2.4, 0.21, 37.72], [-5.63, 4.78, 37.72], [-4.37, 0.23, 37.1], [-12.55, 4.76, 35.65], [-1.61, 4.78, 35.02], [-4.84, 0.21, 35.02], [-3.58, 4.8, 34.39], [-5.31, 3.24, 32.95], [-0.82, 0.21, 32.32], [-4.04, 4.78, 32.32], [-2.78, 0.23, 31.69], [-4.54, 4.78, 30.24], [-0.06, 4.79, 29.67], [-3.33, 0.22, 29.59], [-2.02, 4.82, 28.98], [-3.69, 3.25, 27.49], [-5.71, 3.25, 26.98], [-2.38, 4.77, 26.94], [-1.17, 0.26, 26.14], [-8.47, 0.21, 43.67], [-10.43, 0.21, 43.02], [-7.4, 4.77, 43.0], [-5.99, 0.21, 42.52], [-7.67, 4.77, 40.98], [-9.62, 4.77, 40.35], [-6.36, 0.21, 40.43], [-11.59, 4.77, 39.77], [-6.89, 0.2, 38.35], [-8.85, 0.21, 37.72], [-12.08, 4.78, 37.72], [-10.82, 0.23, 37.1], [-6.1, 4.76, 35.65], [-8.06, 4.78, 35.02], [-11.29, 0.21, 35.02], [-10.03, 4.8, 34.39], [-11.76, 3.24, 32.95], [-7.27, 0.21, 32.32], [-10.5, 4.78, 32.32], [-9.24, 0.23, 31.69], [-11.0, 4.78, 30.27], [-6.51, 4.78, 29.63], [-9.76, 0.22, 29.65], [-8.47, 4.8, 29.0], [-10.16, 3.21, 27.62], [-12.12, 3.26, 27.08], [-8.96, 4.76, 26.98], [-7.9, 0.24, 26.07], [-2.02, 3.25, 43.67], [-3.98, 3.25, 43.02], [-0.94, 1.73, 43.0], [-12.44, 3.25, 42.52], [-1.21, 1.73, 40.98], [-3.17, 1.72, 40.35], [-12.81, 3.25, 40.43], [-5.14, 1.73, 39.77], [-0.44, 3.24, 38.35], [-2.4, 3.26, 37.72], [-5.63, 1.74, 37.72], [-4.37, 3.27, 37.1], [-12.55, 1.72, 35.65], [-1.61, 1.73, 35.02], [-4.84, 3.26, 35.02], [-3.58, 1.75, 34.39], [-5.31, 0.2, 32.95], [-0.82, 3.26, 32.32], [-4.04, 1.74, 32.32], [-2.78, 3.27, 31.69], [-4.52, 1.76, 30.25], [-0.05, 1.75, 29.69], [-3.27, 3.27, 29.62], [-2.01, 1.72, 29.02], [-3.73, 0.23, 27.45], [-5.8, 0.2, 26.83], [-2.31, 1.76, 27.02], [-1.15, 3.26, 26.55], [-8.47, 3.25, 43.67], [-10.43, 3.25, 43.02], [-7.4, 1.73, 43.0], [-5.99, 3.25, 42.52], [-7.67, 1.73, 40.98], [-9.62, 1.72, 40.35], [-6.36, 3.25, 40.43], [-11.59, 1.73, 39.77], [-6.89, 3.24, 38.35], [-8.85, 3.26, 37.72], [-12.08, 1.74, 37.72], [-10.82, 3.27, 37.1], [-6.1, 1.72, 35.65], [-8.06, 1.73, 35.02], [-11.29, 3.26, 35.02], [-10.03, 1.75, 34.39], [-11.76, 0.2, 32.95], [-7.27, 3.26, 32.32], [-10.5, 1.74, 32.32], [-9.24, 3.27, 31.69], [-10.99, 1.75, 30.28], [-6.47, 1.74, 29.66], [-9.72, 3.27, 29.66], [-8.43, 1.72, 29.08], [-10.19, 0.25, 27.61], [-12.21, 0.27, 27.14], [-8.8, 1.75, 27.1], [-7.72, 3.28, 26.51]], "relaxed_positions_A": [[-8.61, 5.62, 7.46], [-6.46, 4.4, 6.73], [-6.46, 3.06, 8.99], [-8.61, 1.53, 9.09], [-8.61, 6.07, 11.24], [-6.45, 4.55, 11.2], [-6.45, 3.04, 13.36], [-8.61, 1.52, 13.36], [-8.61, 0.0, 15.52], [-6.45, 4.56, 15.52], [-6.45, 3.04, 17.67], [-8.61, 1.52, 17.67], [-8.69, 0.05, 19.88], [-6.52, 4.61, 19.75], [-6.53, 3.04, 21.83], [-8.64, 1.52, 22.09], [-8.35, 5.95, 24.14], [-6.31, 4.36, 24.04], [-4.31, 5.62, 7.46], [-2.15, 4.4, 6.73], [-2.15, 3.06, 8.99], [-4.31, 1.53, 9.09], [-4.3, 6.07, 11.24], [-2.15, 4.55, 11.2], [-2.15, 3.04, 13.36], [-4.3, 1.52, 13.36], [-4.3, 0.0, 15.52], [-2.15, 4.56, 15.52], [-2.15, 3.04, 17.67], [-4.3, 1.52, 17.67], [-4.31, 5.99, 19.72], [-2.09, 4.59, 19.76], [-2.06, 2.93, 21.77], [-4.32, 1.61, 21.69], [-4.37, 5.72, 23.23], [-2.36, 4.35, 23.92], [-0.01, 5.62, 7.46], [-10.76, 4.4, 6.73], [-10.76, 3.06, 8.99], [-0.0, 1.53, 9.09], [-12.91, 6.07, 11.24], [-10.76, 4.55, 11.2], [-10.76, 3.04, 13.36], [0.0, 1.52, 13.36], [0.0, 0.0, 15.52], [-10.76, 4.56, 15.52], [-10.76, 3.04, 17.67], [0.0, 1.52, 17.67], [-12.84, 0.05, 19.9], [-10.76, 4.51, 19.9], [-10.78, 3.12, 22.2], [-12.87, 1.46, 22.17], [-0.32, 5.91, 24.34], [-10.78, 4.68, 24.36], [-1.98, 0.22, 43.69], [-3.94, 0.22, 43.05], [-0.91, 4.78, 43.02], [-12.41, 0.22, 42.54], [-1.17, 4.78, 41.0], [-3.13, 4.78, 40.37], [-12.77, 0.22, 40.45], [-5.1, 4.78, 39.79], [-0.4, 0.21, 38.37], [-2.36, 0.22, 37.74], [-5.59, 4.79, 37.75], [-4.33, 0.24, 37.12], [-12.52, 4.77, 35.67], [-1.57, 4.79, 35.04], [-4.8, 0.22, 35.05], [-3.54, 4.81, 34.42], [-5.27, 3.25, 32.97], [-0.78, 0.22, 32.34], [-4.01, 4.79, 32.34], [-2.75, 0.24, 31.72], [-4.53, 4.78, 30.27], [-0.05, 4.8, 29.67], [-3.34, 0.23, 29.6], [-2.01, 4.83, 29.01], [-3.68, 3.27, 27.53], [-5.7, 3.27, 27.02], [-2.37, 4.79, 26.96], [-1.18, 0.27, 26.16], [-8.44, 0.22, 43.69], [-10.39, 0.22, 43.05], [-7.36, 4.78, 43.02], [-5.95, 0.22, 42.54], [-7.63, 4.78, 41.0], [-9.59, 4.78, 40.37], [-6.32, 0.22, 40.45], [-11.55, 4.78, 39.79], [-6.85, 0.21, 38.37], [-8.82, 0.22, 37.74], [-12.04, 4.79, 37.75], [-10.78, 0.24, 37.12], [-6.06, 4.77, 35.67], [-8.03, 4.79, 35.04], [-11.25, 0.22, 35.05], [-9.99, 4.81, 34.42], [-11.73, 3.25, 32.97], [-7.23, 0.22, 32.34], [-10.46, 4.79, 32.34], [-9.2, 0.24, 31.72], [-10.98, 4.78, 30.3], [-6.49, 4.79, 29.63], [-9.76, 0.23, 29.67], [-8.46, 4.82, 29.02], [-10.16, 3.23, 27.64], [-12.12, 3.28, 27.11], [-8.95, 4.78, 27.0], [-7.9, 0.26, 26.08], [-1.98, 3.26, 43.69], [-3.94, 3.26, 43.05], [-0.91, 1.74, 43.02], [-12.41, 3.26, 42.54], [-1.17, 1.74, 41.0], [-3.13, 1.73, 40.37], [-12.77, 3.26, 40.45], [-5.1, 1.74, 39.79], [-0.4, 3.25, 38.37], [-2.36, 3.27, 37.74], [-5.59, 1.75, 37.75], [-4.33, 3.28, 37.12], [-12.52, 1.73, 35.67], [-1.57, 1.74, 35.04], [-4.8, 3.27, 35.05], [-3.54, 1.76, 34.42], [-5.27, 0.21, 32.97], [-0.78, 3.27, 32.34], [-4.01, 1.75, 32.34], [-2.75, 3.28, 31.72], [-4.51, 1.77, 30.28], [-0.03, 1.76, 29.68], [-3.25, 3.28, 29.63], [-2.0, 1.72, 29.03], [-3.75, 0.24, 27.48], [-5.8, 0.21, 26.79], [-2.33, 1.77, 27.02], [-1.15, 3.28, 26.6], [-8.44, 3.26, 43.69], [-10.39, 3.26, 43.05], [-7.36, 1.74, 43.02], [-5.95, 3.26, 42.54], [-7.63, 1.74, 41.0], [-9.59, 1.73, 40.37], [-6.32, 3.26, 40.45], [-11.55, 1.74, 39.79], [-6.85, 3.25, 38.37], [-8.82, 3.27, 37.74], [-12.04, 1.75, 37.75], [-10.78, 3.28, 37.12], [-6.06, 1.73, 35.67], [-8.03, 1.74, 35.04], [-11.25, 3.27, 35.05], [-9.99, 1.76, 34.42], [-11.73, 0.21, 32.97], [-7.23, 3.27, 32.34], [-10.46, 1.75, 32.34], [-9.2, 3.28, 31.72], [-10.98, 1.77, 30.31], [-6.46, 1.75, 29.66], [-9.7, 3.28, 29.68], [-8.42, 1.73, 29.09], [-10.2, 0.26, 27.64], [-12.2, 0.28, 27.11], [-8.8, 1.76, 27.1], [-7.71, 3.3, 26.58]], "largest_force_eV_per_A": 0.068}, "notes_on_the_results": {"warnings": ["In the slab of AgScO₂, the elements' potentials have shifted from the bulk's by amounts that differ by 0.35 eV, and their mean places its edges."]}, "run_times": ["structure search with the learned potential PET-MAD and D3 (166 atoms): 216 s on 16 vCPUs (AMD EPYC).", "r²SCAN+rVV10 potentials and edges of a bulk crystal in our DFT code, 2 runs (2 to 4 atoms): 4 to 5 s each on 16 vCPUs (AMD EPYC).", "HSE06 band edges of a bulk crystal in our DFT code, 2 runs (2 to 4 atoms): 9 to 26 s each on 16 vCPUs (AMD EPYC, Intel Xeon).", "r²SCAN+rVV10 relaxation of a slab in our DFT code, 3 runs (54 to 166 atoms): 80 to 1,075 s each on 16 vCPUs (Intel Xeon).", "r²SCAN+rVV10 single point of a slab in our DFT code, 3 runs (54 to 166 atoms): 46 to 443 s each on 16 vCPUs (AMD EPYC, Intel Xeon)."]}